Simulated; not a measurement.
{"material": "P6₃/mmc Ti₂AlC(0001) on Pm-3m TlCl(110)", "family": "metals on semiconductors and insulators", "design": {"substrate": "TlCl", "film": "Ti2AlC", "fit": 1}, "method": "One abrupt interface between two stoichiometric slabs in vacuum, at 0 K, with the film strained to the substrate. Indices are on the axes of each space group's standard setting. Each crystal was relaxed beforehand in r²SCAN+rVV10 in VASP. The learned potential PET-MAD ranked its faces and endings, and with D3 chose the arrangement, and but for magnetic metals and some other magnets set the film's thinning and inner displacements and each slab's far face, which DFT holds as they are. r²SCAN+rVV10 in our DFT code (PAW, 480 eV, dipole correction) relaxed up to 6 Å on each side of the interface, and the same atoms of each slab alone, for up to three pairs of endings. The values are those of the pair with the highest work of separation less the cost of its two cuts, which is the potential's less what the bare slabs gain in DFT. Band edges are those of the unstrained bulk crystals in HSE06, plus any spin–orbit shift from r²SCAN in VASP, lined up by the atoms' potentials in each slab's middle, and followed to the interface along any field there.", "check_against_measurements": {"summary": "The barriers were compared with published measurements on 249 pairs, whatever face was measured and with a pair's two barriers related by its measured gap, and were 0.45 eV off for electrons and 0.53 for holes (root mean square), with the largest misses on wide gaps. Their differences between two substrates under one metal beat predicting none, though for electrons only narrowly without the gaps of over 5 eV, but those between two metals on one substrate didn't: they were 0.44 eV off against 0.38, though 70% of those measured at 0.2 eV or more had the right sign. The works were compared with those of 62 pairs, mostly from liquid drops on ceramics or glass and then raised by 28% (the median by which the solid metals' calculated surface energies exceed their liquids' measured surface tensions), and were 0.76 J/m² too high on average, most of all on nitrides, SiC and diamond, and their differences were worse than predicting none (1.04 against 0.54 J/m²). The dipole is unchecked. Where two metals' barriers were calculated to differ by 0.65 eV or more, the measured difference was typically a third of that, so a ranking of metals is the calculation's, and may not hold in real contacts. The 25 electron barriers that were calculated at 0.6 eV or less, with 1.5 eV or more for holes, were 0.5 eV too low on average. About a fifth of the library was added after this comparison: most of its magnets, ordered alloys and semimetals, every crystal of over 24 atoms, and those with Pr, Nd or a noble gas. Eleven electron barriers with those metals, seven of them Cr's, were then 0.77 eV off, or 0.43 without Cr on BN, which was 2.2 eV too low. Three more were stopped unfinished.", "properties": {"electron barrier": {"bar": "missed, with an error in a change of substrate of 0.63 eV, against a bar of 0.40 and 1.31 for predicting no change", "least_change_taken_as_resolved": "0.65 eV"}, "hole barrier": {"bar": "missed, with an error in a change of substrate of 0.80 eV, against a bar of 0.40 and 1.71 for predicting no change", "least_change_taken_as_resolved": "0.8 eV"}}, "failed": {"a barrier's change between two metals on one substrate": "an error of 0.44 eV, against a bar of 0.40 and 0.38 for predicting no change", "work of separation": "an error in a change of 1.04 J/m², against a bar of 0.45 and 0.54 for predicting no change"}}, "warnings": ["Nothing tests how far the two crystals would react in time, or whether this interface could be grown. Other faces, endings or oxygen contents can give very different values."], "caution": "Some of these results are doubtful; see the notes after them.", "substrate": {"formula": "TlCl", "space_group": "Pm-3m", "lattice_lengths_A": [3.796, 3.796, 3.796], "face": "(110)", "cells_in_the_ending": 1, "outer_planes_before_relaxing": "TlCl, TlCl at 2.7 Å", "on_the_relaxed_bare_face": "each element's outermost atom lies at a depth of 0.0 Å for Tl and 0.0 Å for Cl", "r2scan_rvv10_gap_without_spin_orbit_coupling_eV": 2.37, "spin_orbit_coupling_included": true, "bare_ionisation_energy_eV": 6.01, "bare_electron_affinity_eV": 3.75}, "film": {"formula": "Ti2AlC", "space_group": "P6_3/mmc", "lattice_lengths_A": [3.052, 3.052, 13.682], "face": "(0001)", "cells_in_the_ending": 1, "outer_planes_before_relaxing": "Ti, C at 1.1 Å, Ti at 2.3 Å", "on_the_relaxed_bare_face": "each element's outermost atom lies at a depth of 0.0 Å for Ti, 1.1 Å for C and 4.5 Å for Al", "note": "The lattice lengths are the unstrained crystal's, and the bare levels the strained film's.", "bare_work_function_eV": 4.82}, "fit": "10 cells of Ti₂AlC(0001) on 4 of TlCl(110), with [1-100] along [1-10], in 81.5 Å² and 136 atoms; the film is strained by +1.6% and −0.5% in the plane and −0.2% along its normal", "values": {"electron_barrier_eV": 0.35, "hole_barrier_eV": 1.91, "work_of_separation_J_per_m2": 2.08, "shortest_distance_across_A": 2.47, "interface_dipole_eV": 0.72}, "standard_errors": {}, "definitions": {"electron_barrier_eV": "The substrate's conduction edge less the Fermi level.", "hole_barrier_eV": "The Fermi level less the substrate's valence edge.", "work_of_separation_J_per_m2": "The energy to part the interface into two relaxed slabs, with the film still strained.", "shortest_distance_across_A": "The shortest distance between an atom of the substrate and one of the film.", "interface_dipole_eV": "How far joining raises the film's levels against the substrate's, from where a common vacuum level puts them."}, "search": ["the learned potential PET-MAD, with D3's dispersion, relaxed 32 placings of 2 pairs of endings, and has a work of separation of 2.26 J/m² for this one", "TlCl ends, before relaxing and in one cell of its face, in TlCl, TlCl at 2.7 Å", "Ti₂AlC ends, before relaxing and in one cell of its face, in Ti, C at 1.1 Å, Ti at 2.3 Å"], "other_endings": ["in the same DFT with Ti₂AlC ending in Al, Ti at 2.3 Å, which ranks 1.48 J/m² behind: electron barrier −0.08 eV, hole barrier 2.34 eV, dipole +0.64 eV and work of separation 0.61 J/m², with a bare work function of 4.31 eV for Ti₂AlC and Al–Cl nearest across (its joined cell's furthest atom, of Cl, moved 0.94 Å; less sure, for a negative barrier)"], "bonding": "shortest distance across 2.47 Å (Ti–Cl, the film's atom first); contacts within 1.17 times their covalent radii and 0.7 Å of both atoms' shortest: Ti–Cl 14.7 per nm² at 2.47–2.65 Å, Ti–Tl 4.9 per nm² at 3.08–3.18 Å", "structure": {"cell_A": [[0.0, 5.369, 0.0], [-15.185, 0.0, 0.0], [0.0, 0.0, 43.2]], "symbols": "Tl Cl Tl Cl Tl Cl Tl Cl Tl Cl Tl Cl Tl Cl Tl Cl Tl Cl Tl Cl Tl Cl Tl Cl Tl Cl Tl Cl Tl Cl Tl Cl Tl Cl Tl Cl Tl Cl Tl Cl Tl Cl Tl Cl Tl Cl Tl Cl Tl Cl Tl Cl Tl Cl Tl Cl Al Ti C Ti Al Ti C Ti Al Ti C Ti Al Ti C Ti Al Ti C Ti Al Ti C Ti Al Ti C Ti Al Ti C Ti Al Ti C Ti Al Ti C Ti Al Ti C Ti Al Ti C Ti Al Ti C Ti Al Ti C Ti Al Ti C Ti Al Ti C Ti Al Ti C Ti Al Ti C Ti Al Ti C Ti Al Ti C Ti", "substrate_atoms": 56, "positions_from_the_learned_potential_A": [[-11.4, 5.37, 6.53], [-9.5, 2.69, 6.6], [-11.39, 2.68, 9.21], [-9.49, 0.0, 9.16], [-11.39, 0.0, 11.96], [-9.49, 2.68, 11.96], [-11.39, 2.68, 14.65], [-9.49, 0.0, 14.65], [-11.39, 0.0, 17.33], [-9.49, 2.68, 17.33], [-11.39, 2.5, 19.84], [-9.48, 0.07, 20.12], [-11.18, 3.99, 22.66], [-9.45, 1.37, 23.56], [-7.6, 5.37, 6.53], [-5.7, 2.69, 6.6], [-7.59, 2.68, 9.21], [-5.7, 0.0, 9.16], [-7.59, 0.0, 11.96], [-5.69, 2.68, 11.96], [-7.59, 2.68, 14.65], [-5.69, 0.0, 14.65], [-7.59, 0.0, 17.33], [-5.69, 2.68, 17.33], [-7.58, 2.5, 19.84], [-5.71, 0.09, 20.08], [-7.73, 3.99, 22.66], [-6.25, 1.34, 23.58], [-3.81, 5.37, 6.53], [-1.91, 2.69, 6.6], [-3.79, 2.68, 9.21], [-1.9, 0.0, 9.16], [-3.8, 0.0, 11.96], [-1.9, 2.68, 11.96], [-3.8, 2.68, 14.65], [-1.9, 0.0, 14.65], [-3.8, 0.0, 17.33], [-1.9, 2.68, 17.33], [-3.76, 2.61, 20.02], [-1.88, 0.03, 20.13], [-4.24, 4.18, 22.88], [-1.86, 2.03, 23.54], [-0.01, 5.37, 6.53], [-13.3, 2.69, 6.6], [-15.18, 2.68, 9.21], [-13.29, 0.0, 9.16], [0.0, 0.0, 11.96], [-13.29, 2.68, 11.96], [0.0, 2.68, 14.65], [-13.29, 0.0, 14.65], [0.0, 0.0, 17.33], [-13.29, 2.68, 17.33], [-0.01, 2.61, 20.02], [-13.25, 0.09, 20.09], [-14.67, 4.18, 22.88], [-12.66, 1.34, 23.58], [-0.33, 1.3, 36.67], [-1.86, 0.39, 34.45], [-0.34, 4.86, 33.29], [-0.34, 1.28, 32.14], [-1.86, 0.38, 29.9], [-0.33, 1.27, 27.67], [-0.35, 4.86, 26.53], [-1.86, 0.4, 25.38], [-3.37, 1.3, 36.67], [-4.89, 0.39, 34.45], [-3.38, 4.86, 33.29], [-3.38, 1.28, 32.14], [-4.9, 0.38, 29.9], [-3.39, 1.27, 27.67], [-3.37, 4.86, 26.53], [-4.89, 0.37, 25.4], [-1.85, 3.98, 36.67], [-3.38, 3.08, 34.45], [-1.86, 2.18, 33.29], [-1.86, 3.97, 32.14], [-3.38, 3.07, 29.9], [-1.86, 3.97, 27.68], [-1.86, 2.17, 26.59], [-3.32, 3.1, 25.4], [-6.41, 1.3, 36.67], [-7.93, 0.39, 34.45], [-6.41, 4.86, 33.29], [-6.41, 1.28, 32.14], [-7.93, 0.38, 29.9], [-6.42, 1.28, 27.65], [-6.41, 4.86, 26.49], [-7.92, 0.4, 25.34], [-4.89, 3.98, 36.67], [-6.41, 3.08, 34.45], [-4.89, 2.18, 33.29], [-4.89, 3.97, 32.14], [-6.41, 3.07, 29.9], [-4.9, 3.96, 27.66], [-4.87, 2.18, 26.49], [-6.37, 3.07, 25.38], [-9.45, 1.3, 36.67], [-10.97, 0.39, 34.45], [-9.45, 4.86, 33.29], [-9.45, 1.28, 32.14], [-10.97, 0.38, 29.9], [-9.45, 1.28, 27.63], [-9.45, 4.88, 26.47], [-10.98, 0.41, 25.34], [-7.93, 3.98, 36.67], [-9.45, 3.08, 34.45], [-7.93, 2.18, 33.29], [-7.93, 3.97, 32.14], [-9.45, 3.07, 29.9], [-7.93, 3.98, 27.63], [-7.92, 2.19, 26.48], [-9.45, 3.09, 25.37], [-12.48, 1.3, 36.67], [-14.01, 0.39, 34.45], [-12.49, 4.86, 33.29], [-12.49, 1.28, 32.14], [-14.01, 0.38, 29.9], [-12.49, 1.28, 27.65], [-12.49, 4.86, 26.49], [-14.01, 0.37, 25.4], [-10.96, 3.98, 36.67], [-12.49, 3.08, 34.45], [-10.97, 2.18, 33.29], [-10.97, 3.97, 32.14], [-12.49, 3.07, 29.9], [-10.97, 3.98, 27.63], [-10.98, 2.19, 26.47], [-12.53, 3.07, 25.38], [-14.0, 3.98, 36.67], [-0.34, 3.08, 34.45], [-14.01, 2.18, 33.29], [-14.01, 3.97, 32.14], [-0.34, 3.07, 29.9], [-14.01, 3.96, 27.66], [-14.03, 2.18, 26.49], [-0.4, 3.09, 25.4]], "relaxed_positions_A": [[-11.4, 5.37, 6.53], [-9.5, 2.69, 6.6], [-11.39, 2.68, 9.21], [-9.49, 0.0, 9.16], [-11.39, 0.0, 11.96], [-9.49, 2.68, 11.96], [-11.39, 2.68, 14.65], [-9.49, 0.0, 14.65], [-11.39, 0.0, 17.33], [-9.49, 2.68, 17.33], [-11.4, 2.57, 19.84], [-9.49, 0.08, 20.03], [-11.22, 3.97, 22.76], [-9.45, 1.29, 23.7], [-7.6, 5.37, 6.53], [-5.7, 2.69, 6.6], [-7.59, 2.68, 9.21], [-5.7, 0.0, 9.16], [-7.59, 0.0, 11.96], [-5.69, 2.68, 11.96], [-7.59, 2.68, 14.65], [-5.69, 0.0, 14.65], [-7.59, 0.0, 17.33], [-5.69, 2.68, 17.33], [-7.59, 2.57, 19.84], [-5.7, 0.1, 19.99], [-7.7, 3.97, 22.76], [-6.21, 1.31, 23.7], [-3.81, 5.37, 6.53], [-1.91, 2.69, 6.6], [-3.79, 2.68, 9.21], [-1.9, 0.0, 9.16], [-3.8, 0.0, 11.96], [-1.9, 2.68, 11.96], [-3.8, 2.68, 14.65], [-1.9, 0.0, 14.65], [-3.8, 0.0, 17.33], [-1.9, 2.68, 17.33], [-3.77, 2.58, 19.93], [-1.9, 0.01, 20.09], [-4.2, 4.21, 22.77], [-1.87, 2.09, 23.66], [-0.01, 5.37, 6.53], [-13.3, 2.69, 6.6], [-15.18, 2.68, 9.21], [-13.29, 0.0, 9.16], [0.0, 0.0, 11.96], [-13.29, 2.68, 11.96], [0.0, 2.68, 14.65], [-13.29, 0.0, 14.65], [0.0, 0.0, 17.33], [-13.29, 2.68, 17.33], [-0.03, 2.59, 19.94], [-13.27, 0.1, 19.99], [-14.71, 4.21, 22.78], [-12.68, 1.31, 23.7], [-0.33, 1.25, 36.81], [-1.86, 0.34, 34.58], [-0.34, 4.82, 33.42], [-0.34, 1.24, 32.28], [-1.86, 0.34, 30.03], [-0.33, 1.24, 27.78], [-0.36, 4.82, 26.66], [-1.86, 0.37, 25.51], [-3.37, 1.25, 36.81], [-4.89, 0.34, 34.58], [-3.37, 4.82, 33.42], [-3.37, 1.24, 32.28], [-4.89, 0.34, 30.03], [-3.38, 1.24, 27.78], [-3.36, 4.82, 26.66], [-4.89, 0.3, 25.52], [-1.85, 3.93, 36.81], [-3.37, 3.03, 34.58], [-1.86, 2.13, 33.42], [-1.86, 3.92, 32.28], [-3.38, 3.02, 30.03], [-1.86, 3.93, 27.8], [-1.86, 2.14, 26.67], [-3.34, 3.08, 25.51], [-6.41, 1.25, 36.81], [-7.93, 0.34, 34.58], [-6.41, 4.82, 33.42], [-6.41, 1.24, 32.28], [-7.93, 0.34, 30.03], [-6.41, 1.25, 27.77], [-6.4, 4.84, 26.63], [-7.92, 0.35, 25.48], [-4.89, 3.93, 36.81], [-6.41, 3.03, 34.58], [-4.89, 2.13, 33.42], [-4.89, 3.92, 32.28], [-6.41, 3.02, 30.03], [-4.89, 3.92, 27.79], [-4.88, 2.14, 26.59], [-6.38, 3.06, 25.51], [-9.44, 1.25, 36.81], [-10.97, 0.34, 34.58], [-9.45, 4.82, 33.42], [-9.45, 1.24, 32.28], [-10.97, 0.34, 30.03], [-9.45, 1.25, 27.76], [-9.45, 4.84, 26.61], [-10.98, 0.35, 25.48], [-7.92, 3.93, 36.81], [-9.45, 3.03, 34.58], [-7.93, 2.13, 33.42], [-7.93, 3.92, 32.28], [-9.45, 3.02, 30.03], [-7.93, 3.94, 27.76], [-7.92, 2.15, 26.59], [-9.45, 3.07, 25.49], [-12.48, 1.25, 36.81], [-14.0, 0.34, 34.58], [-12.48, 4.82, 33.42], [-12.48, 1.24, 32.28], [-14.0, 0.34, 30.03], [-12.49, 1.25, 27.77], [-12.5, 4.84, 26.63], [-14.01, 0.3, 25.52], [-10.96, 3.93, 36.81], [-12.48, 3.03, 34.58], [-10.97, 2.13, 33.42], [-10.97, 3.92, 32.28], [-12.49, 3.02, 30.03], [-10.97, 3.94, 27.76], [-10.97, 2.15, 26.59], [-12.52, 3.06, 25.51], [-14.0, 3.93, 36.81], [-0.34, 3.03, 34.58], [-14.0, 2.13, 33.42], [-14.0, 3.92, 32.28], [-0.34, 3.02, 30.03], [-14.01, 3.92, 27.79], [-14.02, 2.14, 26.59], [-0.37, 3.08, 25.51]], "largest_force_eV_per_A": 0.034}, "notes_on_the_results": {"known_limit": "Against measurements of liquid metals on crystals with a gap, this method's works of separation did worse than predicting no change. They are those of ideal, clean faces, and can be many times the measured ones, above all on diamond, SiC and nitrides. ", "warnings": ["The joined cell has rearranged, moving an atom of Cl in TlCl by 1.8 Å, and another search could end elsewhere."]}, "run_times": ["structure search with the learned potential PET-MAD and D3 (136 atoms): 173 s on 16 vCPUs (AMD EPYC).", "r²SCAN+rVV10 potentials and edges of a bulk crystal in our DFT code (2 atoms): 4 s on 16 vCPUs (AMD EPYC).", "HSE06 band edges of a bulk crystal in our DFT code (2 atoms): 4 s on 16 vCPUs (AMD EPYC).", "r²SCAN+rVV10 relaxation of a slab in our DFT code, 5 runs (56 to 136 atoms): 115 to 899 s each on 16 vCPUs (Intel Xeon).", "r²SCAN+rVV10 single point of a slab in our DFT code, 5 runs (56 to 136 atoms): 41 to 424 s each on 16 vCPUs (AMD EPYC, Intel Xeon)."]}